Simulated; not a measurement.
{"step": "C2* → 2 C*", "face": "CoAl(110)", "method": "r²SCAN+rVV10 single points in two plane-wave PAW programs, our DFT code and VASP 6.6.1 (at 600 eV, mostly on its GW or hard potentials, with real-space projectors and from a rough start in RPBE), on a saddle and the minima on its two sides, as rev-vdW-DF2 made them from a learned potential's path. They share the slab of 64 atoms, the k-mesh and the smearing. Both values are without spin, so that they can be compared. rev-vdW-DF2 found no moment at the saddle, though r²SCAN may have a lower, magnetic state. The minima needn't be the lowest states of the reactants and products, and a star marks what is adsorbed. This tests the programs, and says nothing of the functional's own error.", "bonded": {"before": "C to 2 Al and 3 Co; C to 2 Al and 4 Co", "top": "C to 2 Al and 3 Co; C to 3 Al and 2 Co", "after": "C to 2 Al and 3 Co; C to 3 Al and 2 Co"}, "top_above_the_minimum_before_it_eV": {"our DFT code": 0.775, "VASP": 0.769, "difference": "0.006 eV, 0.8% of their mean size"}, "top_above_the_minimum_after_it_eV": {"our DFT code": 0.562, "VASP": 0.556, "difference": "0.006 eV, 1.1% of their mean size"}, "run_times": ["r²SCAN+rVV10 single point on a slab in our DFT code, with a search for lower electronic states, 3 runs (66 atoms): 97 to 128 s each on 16 vCPUs (AMD EPYC)."]}